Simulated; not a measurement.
{"reaction": "SiCl(NH2)3 + NH3 → Si(NH2)4 + HCl", "what": "Protolysis in the gas: the NH2 of NH3 takes the place of Cl on Si, and that leaves with its H.", "about": "One reaction of two uncharged molecules in the gas. The first is a precursor for atomic layer or chemical vapour deposition, a fragment of one or the product of its earlier exchanges, and the other a co-reactant, etchant, by-product or radical that it may meet. Such reactions run where doses overlap, and are only analogues of those on a surface. The reaction was listed by rule, so the same pair may react faster in another way, and its molecules may never have been made. Each is taken as a monomer, though some, such as BH3 and many of Al's, dimerise. Formulas show which atoms are joined, and no multiple bonds.", "method": {"program": "PySCF 2.15.1, in Gaussian basis sets with density fitting. Elements beyond Kr have scalar-relativistic core potentials, and lighter ones no relativity.", "search": "The learned potential OrbMol-v2 searched each molecule's shapes, conformers and spins. It sought the path from random guesses with the bonds half made, and by drawing the free molecules together, and followed each saddle down on both sides. Isomers of one complex are taken to interconvert freely.", "structures": "The lowest few forms of each molecule and the lowest path's saddles were relaxed in ωB97X-D3(BJ), in def2-TZVP with def2-SVP on C and H. So were that path's intermediates, and the reactants' complex and the deepest one where the potential binds them by over 34 kJ/mol, in one whole spin. That functional also gave the harmonic vibrations (by finite differences), the dipoles, the Mayer bond orders and the Hirshfeld charges, whose free atoms are spherical, spin-restricted Hartree–Fock ones.", "energies": "Single points on those structures in def2-TZVPD, with no counterpoise correction. ωB97M-V is the main method, and each molecule has the spin that is lowest in it. Open shells are unrestricted, and so is a singlet saddle, pair's complex or molecule with a partly filled d shell, where ωB97X-D3(BJ) finds that lower. Those states were tested for stability only in that functional, from which the others start. The d⁰ molecules of Cr, Ru and Os were tested too, unless a doubt says otherwise, but are taken as open shells only where all four functionals prefer that by 8 kJ/mol or more, since exact exchange favours it. Other singlet molecules are restricted and untested. r²SCAN has no exact exchange, and usually puts barriers too low. Spin–orbit coupling is left out, but for the levels of free O, OH and halogen atoms, which are from separate first-order PBE0 runs in our DFT code.", "CCSD(T)": "On restricted Hartree–Fock orbitals with a frozen core, in def2-TZVPP, plus MP2's change on going to def2-QZVPP. It isn't extrapolated to a complete basis. Transition metals' outer s and p shells, and the d shells of Ga to Br and In to I, are correlated in these valence bases with no counterpoise correction, which overbinds their saddles and complexes (by up to 26 kJ/mol, or 39%, in a few tests in MP2).", "thermal_terms": "Ideal gases at 1 bar, of rigid rotors with unscaled harmonic vibrations, each in one conformer. The entropy of modes under about 100 cm⁻¹ is damped by Grimme's formula. All the methods share these terms.", "rates": "Transition-state theory from the free reactants over each saddle, with Eckart's tunnelling. That is in series with their meeting, as hard spheres 5 Å across, and with the products' parting, by detailed balance with such a meeting (or for a single product, with its falling apart at kT/h). They're forward rates, in the limit of high pressure, with any complex in a steady state. An error of 10 kJ/mol changes one eightfold at 300 °C. The shared entropies' error can be tenfold too, and isn't in the spread."}, "known_errors": ["Against measurements on small molecules, ωB97M-V missed three of our five marks. Its reaction enthalpies are off by 7 kJ/mol on average (8%) in 27 cases with no transition metal, which passed, and by 20 (24%) in 14 with one, which missed. Its 16 rates of abstraction are off threefold on average, which passed. Its 12 other rates are off twentyfold, and their changes between like cases by 106%, which missed. The worst are its only two of transition metals: Ti(NMe2)4 with NH3 is ten million times too slow, for no known reason, and Fe(CO)4 with H2, which changes spin, 20,000 times too fast. Its 20 activation energies are off by 7 kJ/mol (42%), which missed. In that order CCSD(T), which lacks that Ti case, is off by 6%, 16%, elevenfold, eightfold and 21%. Four more cases have no calculated rate. Nearly all the rates are of silanes and germanes, and none is of Mo, W, Ru, Rh or Ir, nor of an exchange between centres, a silylation, an addition to an oxo or a transfer of O.", "In 47 random cases with a rate, most of them small, a separate search from other random starts gave one over ten times higher in 1 (2%), by 300,000 times, and over ten times lower in 2.", "DFT refines only the potential's lowest saddle for a stage, unless that fails. "], "molecules": {"SiCl(NH2)3": {"spin": "singlet", "reacting_bonds": ["Si–Cl 2.07 Å, order 1.10"], "charges_e": ["Si +0.44"], "dipole_D": 2.49, "symmetry_number": 1}, "NH3": {"spin": "singlet", "reacting_bonds": ["H–N 1.01 Å, order 1.00"], "dipole_D": 1.7, "symmetry_number": 3}, "Si(NH2)4": {"spin": "singlet", "reacting_bonds": ["Si–N 1.72 Å, order 1.18"], "charges_e": ["Si +0.46"], "dipole_D": 0.01, "symmetry_number": 4}, "HCl": {"spin": "singlet", "reacting_bonds": ["H–Cl 1.28 Å, order 0.99"], "dipole_D": 1.26, "symmetry_number": 1}}, "reaction_enthalpy_at_298_K_kJ_mol": {"ωB97M-V": 41.0, "PW6B95-D3(BJ)": 43.7, "PBE0-D3(BJ)": 44.3, "r²SCAN-D4": 43.3, "CCSD(T)": 38.1, "range": "6.2 kJ/mol, 15% of their mean size", "signs": "agree"}, "of_which_zero_point_kJ_mol": -5.8, "reaction_entropy_at_298_K_J_mol_K": -24.8, "ωB97M-V_reaction_free_energy_at_1_bar_kJ_mol": {"100 °C": 50.1, "200 °C": 52.3, "300 °C": 54.3, "400 °C": 56.2}, "paths": [{"whole_spin": "singlet", "tries": 248, "path": "The lowest found. A lower one may exist.", "stages": [{"saddle_between": "the reactants' complex and an intermediate that of the reacting bonds has only the old H–N and the new Si–N, by descents in DFT", "imaginary_mode_cm-1": "107i", "enthalpy_over_the_free_reactants_at_298_K_kJ_mol": {"ωB97M-V": 23.4, "PW6B95-D3(BJ)": 24.4, "PBE0-D3(BJ)": 20.6, "r²SCAN-D4": 22.4, "CCSD(T)": 29.0, "range": "8.4 kJ/mol, 35% of their mean size", "signs": "agree"}, "of_which_zero_point_kJ_mol": 14.5, "entropy_at_298_K_J_mol_K": -161.5, "parting": ["Si–Cl 2.66 Å, order 0.46", "H–N 1.03 Å, order 0.89"], "forming": ["Si–N 1.90 Å, order 0.74", "H–Cl 2.16 Å, order 0.14"], "charge_on_the_first_reactants_atoms_e": -0.34, "structure_Å": "N 0.00 0.00 0.00; H -0.07 1.00 -0.02; H -0.40 -0.40 0.83; Si 1.04 -0.89 -1.07; N 1.34 -2.28 -0.13; H 1.97 -2.98 -0.49; H 1.35 -2.20 0.88; N 1.97 0.37 -1.74; H 2.71 0.14 -2.38; H 2.15 1.19 -1.18; Cl 2.35 -2.32 -2.90; N -0.27 -1.37 -2.36; H -1.01 -1.92 -1.92; H 0.24 -1.91 -3.07; H -0.68 -0.53 -2.76"}, {"saddle_between": "an intermediate that of the reacting bonds has only the old H–N and the new Si–N and the products' complex, by descents on the potential, whose saddle is like this one", "imaginary_mode_cm-1": "250i", "enthalpy_over_the_free_reactants_at_298_K_kJ_mol": {"ωB97M-V": 2.4, "PW6B95-D3(BJ)": 3.9, "PBE0-D3(BJ)": -9.1, "r²SCAN-D4": -12.6, "CCSD(T)": 4.7, "range": "17.3 kJ/mol, of values near zero", "signs": "differ"}, "of_which_zero_point_kJ_mol": -1.1, "entropy_at_298_K_J_mol_K": -161.1, "parting": ["Si–Cl 3.58 Å, order 0.07", "H–N 1.41 Å, order 0.31"], "forming": ["Si–N 1.78 Å, order 0.96", "H–Cl 1.46 Å, order 0.68"], "charge_on_the_first_reactants_atoms_e": -0.15, "structure_Å": "N 0.00 0.00 0.00; H 0.22 -0.66 0.74; H 0.68 0.75 -0.03; Si -0.62 -0.64 -1.46; N 0.22 -1.72 -2.48; H 0.47 -2.62 -2.10; H 0.95 -1.37 -3.09; N -1.04 0.70 -2.42; H -1.26 0.60 -3.40; H -1.38 1.56 -2.03; Cl -0.23 -3.55 0.59; N -1.90 -1.71 -0.83; H -2.55 -1.26 -0.19; H -1.16 -2.66 -0.11; H -2.43 -2.20 -1.55"}], "lowest_complexes_found": [{"what": "an intermediate that of the reacting bonds has only the old H–N and the new Si–N", "enthalpy_over_the_free_reactants_at_298_K_kJ_mol": {"ωB97M-V": 6.5, "PW6B95-D3(BJ)": 9.1, "PBE0-D3(BJ)": -2.0, "r²SCAN-D4": -2.8, "range": "11.9 kJ/mol, of values near zero", "signs": "differ"}, "entropy_at_298_K_J_mol_K": -155.9, "parting": ["Si–Cl 3.39 Å, order 0.11", "H–N 1.11 Å, order 0.71"], "forming": ["Si–N 1.84 Å, order 0.83", "H–Cl 1.80 Å, order 0.40"], "charge_on_the_first_reactants_atoms_e": -0.28}]}], "rates": {"°C": [100, 200, 300, 400], "log10_rate_constant_cm3_per_molecule_and_s": {"ωB97M-V": [-18.2, -17.3, -16.8, -16.3], "PW6B95-D3(BJ)": [-18.3, -17.4, -16.8, -16.4], "PBE0-D3(BJ)": [-17.8, -17.0, -16.5, -16.1], "r²SCAN-D4": [-18.0, -17.2, -16.7, -16.2], "CCSD(T)": [-18.9, -17.9, -17.3, -16.8], "range": [1.1, 0.9, 0.8, 0.7]}, "ωB97M-V_log10_chance_per_collision": [-8.9, -8.1, -7.6, -7.2], "ωB97M-V_limited_at_300_°C_by": "a saddle", "ωB97M-V_tunnelling_factor_at_the_highest_saddle": [1.0, 1.0, 1.0, 1.0]}, "run_times": ["search over shapes, conformers and spins, with the learned potential OrbMol-v2, 4 runs (2 to 13 atoms): 10 to 44 s each on 4 vCPUs (AMD EPYC).", "ωB97X-D3(BJ) relaxations and vibrations, and single points in four functionals, in PySCF, 2 runs (11 to 13 atoms): 249 to 255 s each on 8 vCPUs (AMD EPYC).", "ωB97X-D3(BJ) relaxations and vibrations, and single points in four functionals, in PySCF, 2 runs (2 to 4 atoms): 8 to 16 s each on 4 vCPUs (AMD EPYC).", "search for a reaction's path, with the learned potential OrbMol-v2, 2 runs (15 atoms): 449 to 578 s each on 16 vCPUs (AMD EPYC).", "ωB97X-D3(BJ) saddle search and vibrations, and single points in four functionals, in PySCF, 2 runs (15 atoms): 475 to 1,036 s each on 8 vCPUs (AMD EPYC).", "ωB97X-D3(BJ) relaxation of a complex, its vibrations, and single points in four functionals, in PySCF (15 atoms): 1,140 s on 8 vCPUs (AMD EPYC).", "CCSD(T) in a triple-zeta basis, and MP2 in that and a quadruple-zeta one, in PySCF, 2 runs (15 atoms): 1,049 to 1,503 s each on 16 vCPUs (AMD EPYC).", "CCSD(T) in a triple-zeta basis, and MP2 in that and a quadruple-zeta one, in PySCF, 2 runs (11 to 13 atoms): 298 to 657 s each on 8 vCPUs (AMD EPYC).", "CCSD(T) in a triple-zeta basis, and MP2 in that and a quadruple-zeta one, in PySCF, 2 runs (2 to 4 atoms): 4 to 8 s each on 4 vCPUs (AMD EPYC)."]}